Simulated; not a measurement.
{"title": "N dissolved in HfC, between its sites and at its vacancies", "series": ["Light impurities in HfC, at C vacancies", "Light impurities in HfC, at Hf vacancies", "Light impurities in HfC, between the sites", "N in conducting carbides, at vacancies", "N in conducting carbides, between the sites"], "method": "Plane-wave PAW DFT in VASP 6.6.1, in a neutral periodic cell of the ideal crystal, of fixed size, with no spin–orbit coupling. The supercells have no spin, though PBEsol tested the guest's main structures for a moment. The learned potentials PET-OMat-S 1.0 and PET-MAD-S 1.6 proposed structures and shaped the optimiser's steps, and give none of the values. r²SCAN relaxed them with quicker settings: a coarse 2×2×2 k-mesh, a smearing of 0.2 eV, a cutoff of 400 eV, and softer PAW datasets, some with fewer semicore shells. Those also gave the guest's force constants, by central differences with the host held still. Its final energies are single points at 500 eV, with the recommended or harder datasets, on a 5×5×5 mesh in the coarse mesh's density (Harris's energy), extrapolated from a smearing of 0.1 eV to none. For those each structure was given any symmetry that it had within 0.1 Å, and stretched to those datasets' lattice, which was relaxed at 800 eV. r²SCAN+rVV10, PBEsol and RPBE gave single points at those structures on the coarse mesh, stretched to each one's own lattice (for r²SCAN+rVV10 only to first order, by the pressure), and take r²SCAN's correction for the mesh and its force constants. Each relaxed its own gases and elements.", "search": "Each potential relaxed the guest from starts all over the crystal and within 2.8 Å of each vacancy, and shook the lowest forms. Forms with a neighbour of another element in the vacancy, and the guest at that neighbour's site, were also sought. r²SCAN screened the unlike low ones by single points, and relaxed the likeliest. A lower form can be missed, and the guest meets no other defect or guest. Twenty random cases were searched again, harder and from another seed but with the same potentials. They gave no lower interstitial, and one trap that was 0.04 eV lower. ", "definitions": "A solution energy is that of putting one guest atom in the crystal, in the lowest form found, and is positive where that costs energy. It's static unless it has the zero-point energies, of the guest and the gas alone. At a vacancy the guest may take the empty site or lie beside it, and the removed atom joins its own pure element (diamond; hexagonal close-packed Hf), so those energies are lower in a crystal that is poor in that element, and the sites are not for one equilibrium. A binding energy is that gained when an interstitial guest meets a vacancy that is already there. A solubility is the guests per host atom in equilibrium with 1 bar of each named gas, for an ideal gas and guests that don't meet. Above about −2 it only says how far the guest's activity must fall for the solution to be dilute, and any compound that the guest forms with the host would cap it. Values at a temperature count the guest's own harmonic vibrations and its equivalent places, but not the host's vibrations, expansion, melting or changes of phase, which can be worth a decade or two. A relaxation volume is the defect's swelling of the crystal at a fixed shape: the rise in the cell's pressure times its volume, over the bulk modulus for an even scaling of the perfect crystal. A free crystal's can differ much where the crystal is anisotropic or its atoms shift under pressure, and a small one even in sign. The strain energy is roughly what the even swelling would release, and hasn't been taken off.", "known_errors": "We found no sound measurement for this sort of guest and host, so these values are unchecked. In tests, a still finer mesh moved solution and binding energies by up to 0.07 eV (6%) in eight cases, harder datasets at 600 eV by up to 0.04 eV (1%) in six, and a self-consistent density moved five solution energies by up to 0.03 eV (1%). Seventeen metals' vacancies were within 3% of a second program's. The fine mesh's own correction can be 0.6 eV (20 to 60%), so the other methods, which borrow it, aren't wholly independent. The cell's size wasn't tested. Relaxation volumes come from the coarse mesh, and were up to 12% off for five interstitials, and probably about 20% for copper's vacancy, though one doubtful test gave 50%.", "doubts": ["Some of these results are doubtful; see the notes after them."], "host": {"name": "HfC", "structure": "rock salt", "space_group": "Fm-3m (225)", "r²SCAN lattice constants, Å": [4.639, 4.639, 4.639], "r²SCAN bulk modulus, under a uniform stretch with no relaxation, GPa": 252, "supercell": "128 sites, about 13 Å or more from their images", "formation energy, eV per atom": {"r²SCAN": -1.16, "r²SCAN+rVV10": -1.17, "PBEsol": -1.01, "RPBE": -0.98}, "r²SCAN mean Bader charges, e": {"Hf": 2.0, "C": -2.0}}, "forms": {"as an interstitial": {"solution energy, eV": {"from N₂ gas": {"static": {"r²SCAN": 1.9, "r²SCAN+rVV10": 1.82, "PBEsol": 2.09, "RPBE": 2.37}, "with zero-point energies": {"r²SCAN": 1.92, "r²SCAN+rVV10": 1.84, "PBEsol": 2.1, "RPBE": 2.39}}, "from NH₃, leaving H₂": {"static": {"r²SCAN": 2.9, "r²SCAN+rVV10": 2.82, "PBEsol": 3.31, "RPBE": 3.19}, "with zero-point energies": {"r²SCAN": 2.47, "r²SCAN+rVV10": 2.39, "PBEsol": 2.9, "RPBE": 2.78}}}, "agreement": "r²SCAN, r²SCAN+rVV10, PBEsol and RPBE put the static solution energy from N₂ gas from 1.82 to 2.37 eV, a spread of 29% of r²SCAN's value.", "log₁₀ of the solubility in this form": {"under N₂": {"100 °C": {"r²SCAN": -28.9, "r²SCAN+rVV10": -27.9, "PBEsol": -31.5, "RPBE": -35.3}, "400 °C": {"r²SCAN": -17.4, "r²SCAN+rVV10": -16.8, "PBEsol": -18.8, "RPBE": -20.9}, "800 °C": {"r²SCAN": -11.9, "r²SCAN+rVV10": -11.6, "PBEsol": -12.9, "RPBE": -14.2}}, "under NH₃ and H₂": {"100 °C": {"r²SCAN": -32.2, "r²SCAN+rVV10": -31.2, "PBEsol": -38.1, "RPBE": -36.3}, "400 °C": {"r²SCAN": -16.6, "r²SCAN+rVV10": -16.1, "PBEsol": -19.9, "RPBE": -18.9}, "800 °C": {"r²SCAN": -9.2, "r²SCAN+rVV10": -8.9, "PBEsol": -11.3, "RPBE": -10.7}}}, "r²SCAN's lowest form": {"form": "The guest is on a site of C, 0.03 Å from its centre. Site with no atom of its own within 0.7 Å: C (4.6 Å from the guest). An atom of C (4.6 Å from the guest) lies off the sites, or shares one. An atom of C (4.6 Å from the guest) lies off the sites, or shares one.", "guest's nearest atoms' distances, Å": {"Hf": [2.22, 2.33, 2.33, 2.34, 2.34, 2.35]}, "guest's Bader charge, e": -1.84, "guest's Bader volume, Å³": 12.6, "quanta of the guest's vibrations, meV": [59, 60, 62], "relaxation volume, Å³": 10.3, "strain energy of the fixed cell, eV": 0.05, "atoms around the guest (x y z from it, Å)": "Hf 0.00 -2.22 0.00; Hf -2.33 0.02 0.00; Hf 2.33 0.02 0.00; Hf 0.00 0.03 2.34; Hf 0.00 0.03 -2.34; Hf 0.00 2.35 0.00; C 0.00 -2.29 -2.29; C 0.00 -2.29 2.29; C -2.29 2.33 0.00; C 2.29 2.33 0.00; C 2.31 0.02 2.31; C -2.31 0.02 -2.31; C 2.31 0.02 -2.31; C -2.31 0.02 2.31; C 2.35 -2.27 0.00; C -2.35 -2.27 0.00; C 0.00 2.33 2.31; C 0.00 2.33 -2.31"}, "other low forms": [{"static energy over that form, eV": {"r²SCAN": 0.03, "r²SCAN+rVV10": 0.03, "PBEsol": 0.04, "RPBE": 0.02}, "in r²SCAN": {"form": "The guest is on a site of C, 0.06 Å from its centre. Site with no atom of its own within 0.7 Å: C (3.3 Å from the guest). An atom of C (2.9 Å from the guest) lies off the sites, or shares one. An atom of C (3.8 Å from the guest) lies off the sites, or shares one.", "guest's nearest atoms' distances, Å": {"Hf": [2.3, 2.32, 2.32, 2.32, 2.36, 2.4], "C": [2.89]}, "guest's Bader charge, e": -1.81, "guest's Bader volume, Å³": 12.7, "quanta of the guest's vibrations, meV": [56, 59, 59], "relaxation volume, Å³": 10.4, "strain energy of the fixed cell, eV": 0.05, "atoms around the guest (x y z from it, Å)": "Hf -2.30 -0.05 0.00; Hf 0.02 -0.04 2.32; Hf 0.02 -0.04 -2.32; Hf 0.00 2.32 0.00; Hf 2.35 0.26 0.00; Hf -0.05 -2.40 0.00; C 2.30 -1.76 0.00; C -2.29 2.25 0.00; C 0.01 2.27 2.31; C 0.01 2.27 -2.31; C -2.28 -0.06 -2.31; C -2.28 -0.06 2.31; C -2.27 -2.36 0.00; C 2.33 -0.01 2.32; C 2.33 -0.01 -2.32; C 0.03 -2.37 -2.29; C 0.03 -2.37 2.29; C 2.32 2.40 0.00"}}, {"static energy over that form, eV": {"r²SCAN": 0.04, "r²SCAN+rVV10": 0.04, "PBEsol": 0.05, "RPBE": 0.03}, "in r²SCAN": {"form": "The guest is on a site of C, 0.03 Å from its centre. Site with no atom of its own within 0.7 Å: C (3.2 Å from the guest). An atom of C (3.3 Å from the guest) lies off the sites, or shares one. An atom of C (3.3 Å from the guest) lies off the sites, or shares one.", "guest's nearest atoms' distances, Å": {"Hf": [2.31, 2.31, 2.34, 2.34, 2.35, 2.35]}, "guest's Bader charge, e": -1.84, "guest's Bader volume, Å³": 12.9, "quanta of the guest's vibrations, meV": [57, 57, 59], "relaxation volume, Å³": 10.5, "strain energy of the fixed cell, eV": 0.05, "atoms around the guest (x y z from it, Å)": "Hf -0.09 -2.31 0.00; Hf 2.31 0.09 0.00; Hf -0.02 0.02 2.34; Hf -0.02 0.02 -2.34; Hf -2.35 0.03 0.00; Hf -0.03 2.35 0.00; C 2.29 2.31 0.00; C -2.31 -2.29 0.00; C -0.02 2.32 2.31; C -2.32 0.02 -2.31; C -0.02 2.32 -2.31; C -2.32 0.02 2.31; C -0.03 -2.29 -2.35; C 2.29 0.03 2.35; C 2.29 0.03 -2.35; C -0.03 -2.29 2.35; C 2.29 -2.29 0.62; C 2.29 -2.29 -0.62; C -2.33 2.33 0.00"}}]}, "at the C vacancy": {"lone vacancy's formation energy, eV": {"r²SCAN": 1.46, "r²SCAN+rVV10": 1.54, "PBEsol": 1.21, "RPBE": 1.13}, "solution energy, with the making of the vacancy, eV": {"from N₂ gas": {"static": {"r²SCAN": -2.24, "r²SCAN+rVV10": -2.38, "PBEsol": -2.33, "RPBE": -1.63}, "with zero-point energies": {"r²SCAN": -2.23, "r²SCAN+rVV10": -2.37, "PBEsol": -2.31, "RPBE": -1.62}}, "from NH₃, leaving H₂": {"static": {"r²SCAN": -1.25, "r²SCAN+rVV10": -1.38, "PBEsol": -1.1, "RPBE": -0.81}, "with zero-point energies": {"r²SCAN": -1.68, "r²SCAN+rVV10": -1.81, "PBEsol": -1.52, "RPBE": -1.23}}}, "binding energy, eV": {"static": {"r²SCAN": 5.61, "r²SCAN+rVV10": 5.74, "PBEsol": 5.63, "RPBE": 5.13}, "with zero-point energies": {"r²SCAN": 5.61, "r²SCAN+rVV10": 5.74, "PBEsol": 5.63, "RPBE": 5.13}}, "agreement": "r²SCAN, r²SCAN+rVV10, PBEsol and RPBE put the static binding energy from 5.13 to 5.74 eV, a spread of 11% of r²SCAN's value.", "log₁₀ of the vacancies per host atom that would trap half of the guests": {"100 °C": {"r²SCAN": -74.6, "r²SCAN+rVV10": -76.5, "PBEsol": -75.0, "RPBE": -68.2}, "400 °C": {"r²SCAN": -40.7, "r²SCAN+rVV10": -41.8, "PBEsol": -41.0, "RPBE": -37.2}, "800 °C": {"r²SCAN": -25.0, "r²SCAN+rVV10": -25.7, "PBEsol": -25.2, "RPBE": -22.8}}, "in r²SCAN": {"form": "The guest is on a site of C, 0.0 Å from its centre.", "guest's nearest atoms' distances, Å": {"Hf": [2.32, 2.32, 2.32, 2.32, 2.32, 2.32]}, "guest's Bader charge, e": -1.84, "guest's Bader volume, Å³": 12.7, "quanta of the guest's vibrations, meV": [59, 59, 59], "relaxation volume, Å³": -1.7, "strain energy of the fixed cell, eV": 0.0, "atoms around the guest (x y z from it, Å)": "Hf -2.32 0.00 0.00; Hf 0.00 -2.32 0.00; Hf 0.00 0.00 2.32; Hf 0.00 0.00 -2.32; Hf 0.00 2.32 0.00; Hf 2.32 0.00 0.00; C 0.00 2.31 2.31; C 0.00 -2.31 -2.31; C 2.31 0.00 2.31; C 2.31 -2.31 0.00; C -2.31 0.00 -2.31; C -2.31 2.31 0.00; C 2.31 2.31 0.00; C 2.31 0.00 -2.31; C 0.00 2.31 -2.31; C -2.31 -2.31 0.00; C -2.31 0.00 2.31; C 0.00 -2.31 2.31"}}, "at the Hf vacancy": {"lone vacancy's formation energy, eV": {"r²SCAN": 9.2, "r²SCAN+rVV10": 9.48, "PBEsol": 9.0, "RPBE": 8.22}, "solution energy, with the making of the vacancy, eV": {"from N₂ gas": {"static": {"r²SCAN": 6.13, "r²SCAN+rVV10": 6.2, "PBEsol": 6.09, "RPBE": 6.02}, "with zero-point energies": {"r²SCAN": 6.15, "r²SCAN+rVV10": 6.22, "PBEsol": 6.11, "RPBE": 6.03}}, "from NH₃, leaving H₂": {"static": {"r²SCAN": 7.13, "r²SCAN+rVV10": 7.2, "PBEsol": 7.32, "RPBE": 6.83}, "with zero-point energies": {"r²SCAN": 6.7, "r²SCAN+rVV10": 6.77, "PBEsol": 6.9, "RPBE": 6.42}}}, "binding energy, eV": {"static": {"r²SCAN": 4.97, "r²SCAN+rVV10": 5.1, "PBEsol": 4.99, "RPBE": 4.57}, "with zero-point energies": {"r²SCAN": 4.97, "r²SCAN+rVV10": 5.1, "PBEsol": 4.99, "RPBE": 4.57}}, "agreement": "r²SCAN, r²SCAN+rVV10, PBEsol and RPBE put the static binding energy from 4.57 to 5.10 eV, a spread of 11% of r²SCAN's value.", "log₁₀ of the vacancies per host atom that would trap half of the guests": {"100 °C": {"r²SCAN": -66.0, "r²SCAN+rVV10": -67.7, "PBEsol": -66.3, "RPBE": -60.6}, "400 °C": {"r²SCAN": -36.0, "r²SCAN+rVV10": -36.9, "PBEsol": -36.2, "RPBE": -33.0}, "800 °C": {"r²SCAN": -22.0, "r²SCAN+rVV10": -22.6, "PBEsol": -22.2, "RPBE": -20.1}}, "the lone vacancy, in r²SCAN": "Its lowest form found isn't the plain one. Sites with no atom of their own within 0.7 Å: Hf (0.0 Å from the emptied site), C (2.3 Å from the emptied site). An atom of C (1.2 Å from the emptied site) lies off the sites, or shares one.", "in r²SCAN": {"form": "The guest is on a site of C, 0.19 Å from its centre. Site with no atom of its own within 0.7 Å: Hf (2.5 Å from the guest). An atom of C (2.8 Å from the guest) lies off the sites, or shares one.", "guest's nearest atoms' distances, Å": {"Hf": [2.16, 2.27, 2.27, 2.3, 2.3]}, "guest's Bader charge, e": -1.74, "guest's Bader volume, Å³": 13.1, "quanta of the guest's vibrations, meV": [58, 58, 65], "relaxation volume, Å³": 0.2, "strain energy of the fixed cell, eV": 0.0, "atoms around the guest (x y z from it, Å)": "Hf 0.02 -0.02 2.16; Hf -0.01 2.27 -0.12; Hf -2.27 0.01 -0.12; Hf 2.29 -0.01 -0.21; Hf 0.01 -2.29 -0.21; C -0.86 0.86 -2.55; C -2.30 -0.01 2.13; C 0.01 2.30 2.13; C 0.01 -2.33 2.14; C 2.33 -0.01 2.14; C -0.11 1.98 -2.50; C -1.98 0.11 -2.50; C 2.29 2.28 -0.20; C -2.28 -2.29 -0.20; C 2.30 -2.30 -0.19; C -2.32 2.32 -0.17; C 2.43 0.00 -2.50; C 0.00 -2.43 -2.50"}}}, "notes_on_the_results": {"doubts": ["In the lowest interstitial at least one of the host's atoms has left its own site, which may take a high barrier. The values assume that such an atom stays near, though it may go off altogether and leave the guest with a vacancy. By the quicker settings, the guest in the undisturbed crystal lies about 1.7 eV higher, and would have a higher solution energy, a stronger binding to vacancies and perhaps a lower barrier, by up to that much."]}, "run_times": ["a perfect crystal, relaxed in r²SCAN in VASP, 4 runs (2 atoms): 63 to 262 s each on 32 vCPUs (AMD EPYC).", "a perfect crystal, relaxed in PBEsol in VASP, 3 runs (2 atoms): 49 to 167 s each on 32 vCPUs (AMD EPYC).", "a perfect crystal, relaxed in RPBE in VASP, 3 runs (2 atoms): 35 to 115 s each on 32 vCPUs (AMD EPYC, Intel Xeon).", "a perfect crystal, relaxed in r²SCAN+rVV10 in VASP, 3 runs (2 atoms): 68 to 176 s each on 32 vCPUs (AMD EPYC).", "a reference gas, relaxed in r²SCAN in VASP, with its vibrations, 3 runs (2 to 4 atoms): 197 to 542 s each on 16 vCPUs (AMD EPYC).", "a reference gas, relaxed in PBEsol in VASP, with its vibrations, 3 runs (2 to 4 atoms): 131 to 211 s each on 16 vCPUs (AMD EPYC).", "a reference gas, relaxed in RPBE in VASP, with its vibrations, 3 runs (2 to 4 atoms): 90 to 210 s each on 16 vCPUs (AMD EPYC).", "a reference gas, relaxed in r²SCAN+rVV10 in VASP, with its vibrations, 3 runs (2 to 4 atoms): 550 to 1,448 s each on 16 vCPUs (AMD EPYC).", "single points in r²SCAN and r²SCAN+rVV10 in VASP, with Bader charges by critic2, and r²SCAN's levels on the fine mesh, 9 runs (127 to 129 atoms): 3,221 to 11,217 s each on 32 vCPUs (AMD EPYC, Intel Xeon).", "a PBEsol single point in VASP, on the coarse mesh, 9 runs (127 to 129 atoms): 921 to 4,007 s each on 16 vCPUs (AMD EPYC, Intel Xeon).", "a RPBE single point in VASP, on the coarse mesh, 9 runs (127 to 129 atoms): 1,453 to 3,802 s each on 16 vCPUs (AMD EPYC, Intel Xeon).", "a search for forms and paths with the learned potential PET-OMat-S 1.0, which only proposes structures (129 atoms): 2,159 s on 8 vCPUs (Intel Xeon).", "a search for forms and paths with the learned potential PET-MAD-S 1.6, which only proposes structures (129 atoms): 3,050 s on 8 vCPUs (AMD EPYC).", "the choice of the next runs, with any further paths from the learned potential PET-OMat-S 1.0, 9 runs: 3 to 385 s each on 4 vCPUs (AMD EPYC, Intel Xeon).", "a r²SCAN single point in VASP, to screen a proposed structure, 49 runs (127 to 129 atoms): 757 to 5,836 s each on 16 vCPUs (AMD EPYC, Intel Xeon).", "a r²SCAN relaxation in VASP, with the guest's force constants, 9 runs (128 to 129 atoms): 2,742 to 5,698 s each on 32 vCPUs (AMD EPYC, Intel Xeon).", "a r²SCAN search for a saddle in VASP, with the guest's force constants and a descent to its ends, 4 runs (129 atoms): 2,170 to 10,584 s each on 32 vCPUs (AMD EPYC, Intel Xeon).", "a r²SCAN search for a saddle in VASP, from an elastic band, with the guest's force constants and a descent to its ends, 2 runs (129 atoms): 22,399 to 24,167 s each on 32 vCPUs (AMD EPYC, Intel Xeon).", "PBEsol single points in VASP, with and without spin, 4 runs (128 to 129 atoms): 1,777 to 2,046 s each on 16 vCPUs (AMD EPYC, Intel Xeon).", "a search for single sites' forms with the learned potential PET-MAD-S 1.6, which only proposes structures, 2 runs (127 atoms): 583 to 755 s each on 4 vCPUs (AMD EPYC).", "a search for single sites' forms with the learned potential PET-OMat-S 1.0, which only proposes structures, 2 runs (127 atoms): 448 to 551 s each on 4 vCPUs (AMD EPYC).", "a r²SCAN relaxation in VASP, 5 runs (127 atoms): 941 to 2,894 s each on 32 vCPUs (AMD EPYC, Intel Xeon).", "a search for the guest's forms at a vacancy with the learned potential PET-OMat-S 1.0, which only proposes structures, 4 runs (128 atoms): 72 to 205 s each on 8 vCPUs (AMD EPYC, Intel Xeon).", "a search for the guest's forms at a vacancy with the learned potential PET-MAD-S 1.6, which only proposes structures, 2 runs (128 atoms): 159 to 248 s each on 8 vCPUs (AMD EPYC)."]}